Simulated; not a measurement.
{"reaction": "HfHI3 + SiH4 → HfH2I2 + SiH3I", "what": "Exchange of ligands in the gas: I on Hf changes places with H on the Si of SiH4.", "about": "One reaction of two uncharged molecules in the gas. The first is a precursor for atomic layer or chemical vapour deposition, a fragment of one or the product of its earlier exchanges, and the other a co-reactant, etchant, by-product or radical that it may meet. Such reactions run where doses overlap, and are only analogues of those on a surface. The reaction was listed by rule, so the same pair may react faster in another way, and its molecules may never have been made. Each is taken as a monomer, though some, such as BH3 and many of Al's, dimerise. Formulas show which atoms are joined, and no multiple bonds.", "method": {"program": "PySCF 2.15.1, in Gaussian basis sets with density fitting. Elements beyond Kr have scalar-relativistic core potentials, and lighter ones no relativity.", "search": "The learned potential OrbMol-v2 searched each molecule's shapes, conformers and spins. It sought the path from random guesses with the bonds half made, and by drawing the free molecules together, and followed each saddle down on both sides. Isomers of one complex are taken to interconvert freely.", "structures": "The lowest few forms of each molecule and the lowest path's saddles were relaxed in ωB97X-D3(BJ), in def2-TZVP with def2-SVP on C and H. So were that path's intermediates, and the reactants' complex and the deepest one where the potential binds them by over 34 kJ/mol, in one whole spin. That functional also gave the harmonic vibrations (by finite differences), the dipoles, the Mayer bond orders and the Hirshfeld charges, whose free atoms are spherical, spin-restricted Hartree–Fock ones.", "energies": "Single points on those structures in def2-TZVPD, with no counterpoise correction. ωB97M-V is the main method, and each molecule has the spin that is lowest in it. Open shells are unrestricted, and so is a singlet saddle, pair's complex or molecule with a partly filled d shell, where ωB97X-D3(BJ) finds that lower. Those states were tested for stability only in that functional, from which the others start. The d⁰ molecules of Cr, Ru and Os were tested too, unless a doubt says otherwise, but are taken as open shells only where all four functionals prefer that by 8 kJ/mol or more, since exact exchange favours it. Other singlet molecules are restricted and untested. r²SCAN has no exact exchange, and usually puts barriers too low. Spin–orbit coupling is left out, but for the levels of free O, OH and halogen atoms, which are from separate first-order PBE0 runs in our DFT code.", "CCSD(T)": "On restricted Hartree–Fock orbitals with a frozen core, in def2-TZVPP, plus MP2's change on going to def2-QZVPP. It isn't extrapolated to a complete basis. Transition metals' outer s and p shells, and the d shells of Ga to Br and In to I, are correlated in these valence bases with no counterpoise correction, which overbinds their saddles and complexes (by up to 26 kJ/mol, or 39%, in a few tests in MP2).", "thermal_terms": "Ideal gases at 1 bar, of rigid rotors with unscaled harmonic vibrations, each in one conformer. The entropy of modes under about 100 cm⁻¹ is damped by Grimme's formula. All the methods share these terms.", "rates": "Transition-state theory from the free reactants over each saddle, with Eckart's tunnelling. That is in series with their meeting, as hard spheres 5 Å across, and with the products' parting, by detailed balance with such a meeting (or for a single product, with its falling apart at kT/h). They're forward rates, in the limit of high pressure, with any complex in a steady state. An error of 10 kJ/mol changes one eightfold at 300 °C. The shared entropies' error can be tenfold too, and isn't in the spread."}, "known_errors": ["Against measurements on small molecules, ωB97M-V missed three of our five marks. Its reaction enthalpies are off by 7 kJ/mol on average (8%) in 27 cases with no transition metal, which passed, and by 20 (24%) in 14 with one, which missed. Its 16 rates of abstraction are off threefold on average, which passed. Its 12 other rates are off twentyfold, and their changes between like cases by 106%, which missed. The worst are its only two of transition metals: Ti(NMe2)4 with NH3 is ten million times too slow, for no known reason, and Fe(CO)4 with H2, which changes spin, 20,000 times too fast. Its 20 activation energies are off by 7 kJ/mol (42%), which missed. In that order CCSD(T), which lacks that Ti case, is off by 6%, 16%, elevenfold, eightfold and 21%. Four more cases have no calculated rate. Nearly all the rates are of silanes and germanes, and none is of Mo, W, Ru, Rh or Ir, nor of an exchange between centres, a silylation, an addition to an oxo or a transfer of O.", "In 47 random cases with a rate, most of them small, a separate search from other random starts gave one over ten times higher in 1 (2%), by 300,000 times, and over ten times lower in 2.", "DFT refines only the potential's lowest saddle for a stage, unless that fails. "], "molecules": {"HfHI3": {"spin": "singlet", "reacting_bonds": ["Hf–I 2.64 Å, order 1.23"], "charges_e": ["Hf +0.46"], "dipole_D": 0.49, "symmetry_number": 3}, "SiH4": {"spin": "singlet", "reacting_bonds": ["Si–H 1.48 Å, order 0.96"], "charges_e": ["Si +0.29"], "dipole_D": 0.0, "symmetry_number": 12}, "HfH2I2": {"spin": "singlet", "reacting_bonds": ["Hf–H 1.83 Å, order 0.98"], "charges_e": ["Hf +0.55"], "dipole_D": 0.27, "symmetry_number": 2}, "SiH3I": {"spin": "singlet", "reacting_bonds": ["Si–I 2.42 Å, order 1.14"], "charges_e": ["Si +0.28"], "dipole_D": 1.18, "symmetry_number": 3}}, "reaction_enthalpy_at_298_K_kJ_mol": {"ωB97M-V": 118.1, "PW6B95-D3(BJ)": 126.3, "PBE0-D3(BJ)": 122.6, "r²SCAN-D4": 126.4, "CCSD(T)": 131.4, "range": "13.3 kJ/mol, 11% of their mean size", "signs": "agree"}, "of_which_zero_point_kJ_mol": -1.7, "reaction_entropy_at_298_K_J_mol_K": 27.4, "ωB97M-V_reaction_free_energy_at_1_bar_kJ_mol": {"100 °C": 107.2, "200 °C": 103.4, "300 °C": 99.4, "400 °C": 95.2}, "paths": [{"whole_spin": "singlet", "tries": 192, "path": "The lowest found. A lower one may exist.", "stages": [{"saddle_between": "the reactants' complex and the products' complex, by descents in DFT", "imaginary_mode_cm-1": "194i", "enthalpy_over_the_free_reactants_at_298_K_kJ_mol": {"ωB97M-V": 88.3, "PW6B95-D3(BJ)": 72.0, "PBE0-D3(BJ)": 70.3, "r²SCAN-D4": 82.3, "CCSD(T)": 86.2, "range": "18.0 kJ/mol, 23% of their mean size", "signs": "agree"}, "of_which_zero_point_kJ_mol": 9.9, "entropy_at_298_K_J_mol_K": -154.1, "parting": ["Hf–I 2.85 Å, order 0.59", "Si–H 1.66 Å, order 0.47"], "forming": ["Hf–H 1.94 Å, order 0.43", "Si–I 2.65 Å, order 0.74"], "other_bonds_between_the_two": ["Hf–Si 2.77 Å, order 0.39", "Hf–H 2.18 Å, order 0.20"], "charge_on_the_first_reactants_atoms_e": -0.03, "structure_Å": "Hf 0.00 0.00 0.00; H -0.70 1.57 -0.60; I -1.99 -1.34 1.16; I -0.31 -1.22 -2.56; I 1.55 0.92 1.97; Si 1.97 -0.02 -1.95; H 1.99 0.48 -3.35; H 1.63 -0.88 -0.57; H 3.38 -0.40 -1.69; H 1.35 1.18 -1.24"}], "lowest_complexes_found": [{"what": "the products' complex", "enthalpy_over_the_free_reactants_at_298_K_kJ_mol": {"ωB97M-V": 82.4, "PW6B95-D3(BJ)": 84.2, "PBE0-D3(BJ)": 80.1, "r²SCAN-D4": 92.5, "range": "12.4 kJ/mol, 15% of their mean size", "signs": "agree"}, "entropy_at_298_K_J_mol_K": -127.9, "parting": ["Hf–I 2.95 Å, order 0.45", "Si–H 2.78 Å, order 0.03"], "forming": ["Hf–H 1.85 Å, order 0.94", "Si–I 2.46 Å, order 1.00"], "charge_on_the_first_reactants_atoms_e": 0.03}]}], "rates": {"°C": [100, 200, 300, 400], "log10_rate_constant_cm3_per_molecule_and_s": {"ωB97M-V": [-26.9, -24.1, -22.3, -21.0], "PW6B95-D3(BJ)": [-25.9, -22.5, -20.8, -19.7], "PBE0-D3(BJ)": [-25.4, -22.2, -20.6, -19.6], "r²SCAN-D4": [-26.2, -23.5, -21.7, -20.5], "CCSD(T)": [-26.9, -23.9, -22.1, -20.8], "range": [1.5, 1.9, 1.7, 1.4]}, "ωB97M-V_log10_chance_per_collision": [-17.5, -14.8, -13.0, -11.7], "ωB97M-V_limited_at_300_°C_by": "a saddle", "ωB97M-V_tunnelling_factor_at_the_highest_saddle": [1.0, 1.0, 1.0, 1.0]}, "run_times": ["search over shapes, conformers and spins, with the learned potential OrbMol-v2, 4 runs (5 atoms): 11 to 18 s each on 4 vCPUs (AMD EPYC, Intel Xeon).", "ωB97X-D3(BJ) relaxations and vibrations, and single points in four functionals, in PySCF, 2 runs (5 atoms): 145 to 166 s each on 8 vCPUs (AMD EPYC).", "ωB97X-D3(BJ) relaxations and vibrations, and single points in four functionals, in PySCF, 2 runs (5 atoms): 24 to 50 s each on 4 vCPUs (AMD EPYC).", "search for a reaction's path, with the learned potential OrbMol-v2, 2 runs (10 atoms): 190 to 382 s each on 16 vCPUs (AMD EPYC).", "ωB97X-D3(BJ) saddle search and vibrations, and single points in four functionals, in PySCF (10 atoms): 2,627 s on 8 vCPUs (Intel Xeon).", "ωB97X-D3(BJ) relaxation of a complex, its vibrations, and single points in four functionals, in PySCF (10 atoms): 938 s on 8 vCPUs (AMD EPYC).", "CCSD(T) in a triple-zeta basis, and MP2 in that and a quadruple-zeta one, in PySCF, 2 runs (5 to 10 atoms): 740 to 2,057 s each on 16 vCPUs (AMD EPYC).", "CCSD(T) in a triple-zeta basis, and MP2 in that and a quadruple-zeta one, in PySCF, 2 runs (5 atoms): 38 to 39 s each on 4 vCPUs (AMD EPYC).", "CCSD(T) in a triple-zeta basis, and MP2 in that and a quadruple-zeta one, in PySCF (5 atoms): 219 s on 8 vCPUs (AMD EPYC)."]}